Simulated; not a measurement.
{"capacitor": "A film of polar (Pca2₁) Hf₀.₅Zr₀.₅O₂ (111), 6 cation planes thick, at the polar bulk's lattice, between Ru(0001) electrodes, polarised upwards, with one added O atom just above cation plane 1 (by its place in the cubic fluorite)", "model": "It's a periodic stack at 0 K, which starts as one domain with abrupt, coherent interfaces, though the search may move their outermost anions. One slab of the electrode joins the film's top to the next image's bottom, which shorts the capacitor. The cell's area is 45.3 Å², each plane has 4 of the film's cations, and the electrodes are strained onto it. The alloy is one ordered arrangement, with the same composition in every layer, so its gap can differ from a random alloy's. Unless a change is named, the film starts stoichiometric, with each face ending in a whole plane of O, one for each outermost cation. Its polar axis is at about 55° to its normal. Polarisation is counted from the cubic fluorite's, with every O kept between its two planes of cations.", "method": "Plane-wave PAW DFT in VASP 6.6.1 at 520 eV, with 4 irreducible k-points, Gaussian smearing of 0.15 eV and no spin. For each face the learned potential PET-MAD proposed structures, from a basin-hopping search of the registry and the outermost atoms' places, at one orientation of the electrode. Where it found several low ones, they were ranked by three DFT steps each, in a film of 4 cation planes whose middle was held as in the bulk. The whole stack's atoms and its third cell vector were then relaxed in r²SCAN+rVV10, with PET-MAD proposing the steps. Every other method is a single point on that structure. In that relaxed stack PET-MAD tried 24 places for the atom. After three DFT steps its best starts had 0.00 eV and 0.28 eV over the one that was relaxed in r²SCAN+rVV10, as a neutral cell. The defect repeats every 45 Å² (2.2×10¹⁴ cm⁻²), with its nearest image 7.1 Å away. A defect can trade electrons with the electrodes, and a charged one is then a sheet of charge, which can cost more than a dilute one would. The O comes from O₂ at 0 K, with no zero-point energy or correction of the molecule's binding. Where atoms took each other's sites, the defect is given where it ended. The bands' shifts are those of the electrostatic potential at the cations. A barrier is the distance from the Fermi level to the film's band edge, extrapolated to its outermost cations along the straight line of the electrostatic potential at its middle's atoms, whose slope is the field. In a polar (001) fluorite that line is fitted with a tail from each face, which falls to 31% a plane, so its field is the one that the middle would have without the faces' distortions. r²SCAN+rVV10's edges are those of a crystal that repeats the film's middle, on a Γ-centred mesh and without spin–orbit coupling. A layer's offset is null where it lacks a fifth or more of the bulk's anions.", "known_errors": "These energies have no measured values to be checked against. Faces of nearly the same energy can have very different barriers, and the search can miss a lower one. Between HfO₂, Hf₀.₅Zr₀.₅O₂ and ZrO₂ on one electrode, beyond the usual shift between those films, 30% of the barriers differed by over 0.25 eV (14% of their mean), and the worst by 2.5 eV, which can reverse the change on switching. So such a difference may come from the face that was found, and not from the film or electrode.", "numerical_checks": "The relaxation took 5 DFT points, and left a largest force of 0.023 eV/Å. A single point with spin ended with no moment over 0.05 µB.", "doubts": ["Some of these results are doubtful; see the notes after them."], "the_film's_bulk": {"lattice": "stress-free", "atoms_in_its_cell": 12, "that_cell's_r²SCAN+rVV10_edges_A": [5.245, 5.035, 5.057], "angles_deg": [90.0, 90.0, 90.0], "gaps_eV": {"r²SCAN+rVV10": 4.59, "PBEsol": 4.03, "LDA": 3.97, "RPBE": 4.14, "TASK": 5.33, "HSE06": 5.75}, "the_polar_phase's_r²SCAN+rVV10_polarisation_across_the_film_uC_per_cm2": 31.9, "its_PBEsol_optical_permittivity": 5.31}, "the_electrodes": {"crystal": "hcp Ru", "face": "Ru(0001)", "r²SCAN+rVV10_bulk_a_b_c_A": [2.699, 2.699, 4.255], "principal_strains_to_fit_the_film_percent": [2.6, -0.1], "atomic_planes": 6, "atoms_in_its_first_plane": {"Ru": 7}}, "energy_to_make_it_eV": {"r²SCAN+rVV10": -1.88, "PBEsol": -1.81, "LDA": -2.26, "RPBE": -1.19, "the_methods_agree_in_sign": "yes", "PBEsol_on_a_finer_k-mesh": -1.8}, "without_the_defect": {"outcome": "It stays polar, with 109% of the bulk's polarisation across its middle.", "r²SCAN+rVV10_barriers_at_the_bottom_and_top_eV": {"for_electrons": [1.82, 2.02], "for_holes": [2.77, 2.56]}, "r²SCAN+rVV10_upward_field_MV_per_cm": 1.4}, "r²SCAN+rVV10_surroundings": {"the_moved_or_added_atom": {"height_above_the_bottom_cation_plane_A": 0.47, "its_nearest_atoms_A": "Zr 2.03; Zr 2.08; Hf 2.15; O 2.46; O 2.52; O 2.59; O 2.59; O 2.67", "Bader_charge_e": -1.3}, "electrons_that_the_electrode's_own_atoms_gain_at_the_bottom_and_top_by_Bader": [-0.68, -0.08], "cation_planes_from_the_bottom": {"height_A": [0.0, 2.94, 5.88, 8.83, 11.79, 14.72], "cations'_offset_above_their_layer's_anions_A": [0.34, 0.15, 0.14, 0.15, 0.15, 0.19], "that_offset_in_the_bulk_A": [0.17, 0.17, 0.17, 0.17, 0.17, 0.17], "states_at_the_Fermi_level_per_eV_and_cation": [0.018, 0.00096, 6e-05, 0.00028, 0.0054, 0.11], "cations'_mean_Bader_charge_e": [2.61, 2.67, 2.67, 2.67, 2.67, 2.53], "that_offset_without_the_defect_A": [0.16, 0.19, 0.18, 0.18, 0.18, 0.23], "the_defect's_shift_of_the_bands_against_the_Fermi_level_eV": [0.3, 0.38, 0.43, 0.29, 0.16, 0.04]}}, "r²SCAN+rVV10_structure": {"formula": "O49Hf12Zr12Ru42", "cell_A": [[-3.486, 6.227, 0.0], [-7.27, 0.0, 0.0], [1.822, 1.084, 30.985]], "only_these_atoms_are_printed": "those within 4.5 Å of the defect", "atoms_x_y_z_A": "Ru -7.97 4.87 -3.09; Ru -5.89 3.03 -3.06; Ru -1.23 2.16 -2.98; Ru -5.35 5.74 -2.92; O -5.33 1.64 -1.44; O -8.47 5.22 -1.22; O -8.15 1.95 -0.97; O -3.40 4.20 -0.78; O -5.33 5.71 -0.77; Hf -7.18 0.20 -0.13; Zr -5.18 3.25 0.02; Zr -7.15 6.16 0.02; Hf -8.96 3.47 0.08; O -6.96 4.14 0.47; O -3.38 1.94 0.52; O -6.34 1.79 0.91; O -9.11 5.47 1.02; O -0.76 0.18 1.66; O -4.57 3.59 2.00; O -8.94 3.09 2.15; O -6.78 6.17 2.20; Zr -7.13 1.89 2.84; Zr -8.55 5.15 3.02; Hf -5.11 5.21 3.12; O -5.34 1.01 3.13; O -6.83 3.92 3.49"}, "notes_on_the_results": {"doubts": ["Atoms near the defect ended up to 1.2 Å from their sites, so the energy includes their moving, and it may be spread over several sites.", "At one face or both, the electrode's atoms moved by a median of up to 0.4 Å against the film, so the energy includes its sliding or rearranging."]}, "run_times": ["r²SCAN+rVV10 relaxation of the film's bulk crystal in VASP (12 atoms): 830 s on 32 vCPUs (AMD EPYC).", "r²SCAN+rVV10, PBEsol, LDA, RPBE, TASK band edges of the film's bulk crystal in VASP (12 atoms): 117 s on 32 vCPUs (AMD EPYC).", "HSE06 band edges of the film's bulk crystal in VASP (12 atoms): 3,415 s on 32 vCPUs (AMD EPYC).", "r²SCAN+rVV10 Berry phases and PBEsol optical permittivity of the film's bulk crystal in VASP (12 atoms): 938 s on 32 vCPUs (AMD EPYC).", "r²SCAN+rVV10 relaxation of an electrode's bulk crystal in VASP (2 atoms): 217 s on 16 vCPUs (AMD EPYC).", "r²SCAN+rVV10 relaxation and single points of a molecule in VASP (2 atoms): 313 s on 16 vCPUs (AMD EPYC).", "search for an interface's structure with the learned potential PET-MAD, 2 runs (78 atoms): 348 to 415 s each on 32 vCPUs (AMD EPYC).", "first relaxation of a capacitor with the learned potential PET-MAD, 5 runs (90 to 114 atoms): 17 to 27 s each on 8 vCPUs (AMD EPYC, Intel Xeon).", "r²SCAN+rVV10 relaxation of a capacitor in VASP, with steps from PET-MAD, 8 runs (90 to 115 atoms): 1,007 to 3,131 s each on 32 vCPUs (AMD EPYC, Intel Xeon).", "search for a defect's site with the learned potential PET-MAD (114 atoms): 103 s on 32 vCPUs (Intel Xeon).", "r²SCAN+rVV10 single point of a capacitor in VASP, with Bader charges by critic2, 2 runs (114 to 115 atoms): 701 to 1,014 s each on 32 vCPUs (AMD EPYC, Intel Xeon).", "PBEsol, LDA, RPBE single points of a capacitor in VASP, 2 runs (114 to 115 atoms): 815 to 1,259 s each on 32 vCPUs (AMD EPYC).", "PBEsol single point of a capacitor in VASP, 2 runs (114 to 115 atoms): 1,066 to 1,480 s each on 32 vCPUs (AMD EPYC, Intel Xeon).", "r²SCAN+rVV10 single point of a capacitor with spin in VASP, 2 runs (114 to 115 atoms): 1,820 to 2,870 s each on 32 vCPUs (Intel Xeon).", "TASK single point of a capacitor in VASP (114 atoms): 727 s on 32 vCPUs (Intel Xeon).", "r²SCAN+rVV10 band edges and Berry phase of a crystal that repeats the film's middle in VASP (12 atoms): 73 s on 32 vCPUs (AMD EPYC)."]}